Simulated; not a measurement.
{"property": "cleavage with guests", "host": "NiAl", "host_structure": "B2", "plane": "(1 1 0)", "guest": "Sc on Al sites", "coverage": "2.16 per nm², which is 1 in 4 of the plane's own cells", "series": ["The cleavage of B2 NiAl on (1 1 0), with guests on Al sites, 1 in 4 cells", "The cleavage of B2 NiAl on (1 1 0), with Sc on Al sites"], "definition": "The guests lie in an ordered sheet at the cut. The work of separation is the energy to part the crystal at a cut, per unit area, and so is the sum of the two new faces' energies. The rigid one moves the two sides apart with no atom relaxed, and the traction is its slope with the opening. The relaxed work's change for each guest is the guest's energy on the new face less that in the crystal, which is the segregation energy in Rice and Wang's theory of embrittlement. A negative one weakens the crystal. The number of guests is fixed, as in a fast fracture, and every cell is neutral. The relaxed work takes them from their lowest form in the crystal to their lowest on a face, and the rigid one parts the crystal as it has relaxed around them. The rigid values are those of one cut. The cut one layer further along, or one that leaves the guests on the other half, can be weaker. Other defects of the same atoms in the crystal, such as an interstitial guest beside a vacancy, weren't searched, and may be lower. The z axis is the plane's normal, so a slab's upper face is (1 1 0).", "method": "r²SCAN in VASP 6.6.1 (a patched build), on 56 sites that are 14.2 Å thick, in a cell of 7.01 × 7.01 Å at 71°, with about 12.5 Å of vacuum once they're apart. The learned potential PET-MAD ranked the plane's cuts, of which r²SCAN's lowest was taken, and searched the clean faces for a reconstruction in this cell. It then relaxed the guest from the faces' outermost Al sites, and from each sort of Al site in the crystal, in 22 relaxations. r²SCAN relaxed the lowest forms, and every value and structure here is DFT's. In the crystal the plane's lattice and the cell's lean were held, and its height relaxed on the coarser mesh, so the traction at no opening isn't quite zero. Moments were tried with the guest in the crystal and on a face. In the guest's relaxations, the host's own atoms were given moments only on a face whose clean form has some. Proposed forms in which a layer peels off were left out, since in a metastable crystal they begin another phase. So were clean faces on which the search's heat or hard shakes had put an atom on another element's site, or sunk one metal below another, which takes diffusion. The slab's middle, with 8 of its atoms, was held as in the crystal. The rest was relaxed on 15 k-points, and the energy is on 36 k-points, with Methfessel–Paxton smearing of 0.2 eV and, where its faces differ, a dipole correction. A relaxation had that only if the slab has a gap and its two vacuum levels differ by over 1 eV. The closed cell has the same points in the plane, and its cut was opened by lengthening its third vector, with fewer points along that as it opens, which can move the curve's tail by up to 3% of the work. All values are from plane waves to 600 eV and the PAW datasets Ni_sv_GW, Al and Sc_sv_GW. Stresses were corrected for the basis's Pulay stress. Moments, parallel on each face, were tried on any d elements among the atoms that lose bonds. A magnetic state is given if it's over 4 meV lower, so where moments are just setting in, a traction can be too high by a few per cent of the peak. PBEsol, RPBE and r²SCAN+rVV10 repeated the key energies, and the traction at r²SCAN's peak, as single points on its structures, strained to their own lattices, but for r²SCAN+rVV10, which is on r²SCAN's. The other functionals had the starting moments of r²SCAN's magnetic states, and tried no others. Bader's charges are from critic2. Neighbours are listed out to 3.02 Å, or to 1.22 times the nearest one's distance if that is more, and gaps are those on the k-mesh. There is no spin–orbit coupling, zero-point motion or temperature.", "known_errors": "Values of this sort haven't been checked against measurements. In a few tests, a finer k-mesh, a thicker slab or single points in a second code, our DFT code, moved a guest's change in the relaxed work by about 0.01 eV, or under 1% of its cell's work. A harder search of 9 random cases moved none by over 0.01 eV. Those forms are included, but a face, or a guest on a site, may have a lower one too. The changes in the rigid work and the traction depend far more on the guest's form, and on how it lies to the cut: with N in AlN, two equally low forms give the first as 0.0 and −1.0 eV. ", "change_in_the_relaxed_work_eV_per_guest": {"r2SCAN": -0.93, "PBEsol": -0.79, "RPBE": -0.76, "r2SCAN+rVV10": -0.93}, "agreement_on_that_change": "The methods agree on the sign. They span 0.17 eV, or 20% of their mean size.", "change_in_the_relaxed_work_percent": {"r2SCAN": -9.1, "PBEsol": -7.5, "RPBE": -8.8, "r2SCAN+rVV10": -7.9}, "change_in_the_rigid_work_eV_per_guest": {"r2SCAN": -0.49, "PBEsol": -0.42, "RPBE": -0.4, "r2SCAN+rVV10": -0.48}, "change_in_the_peak_traction_percent": {"r2SCAN": -7.8, "PBEsol": -5.4, "RPBE": -5.6, "r2SCAN+rVV10": -6.2}, "agreement_on_the_traction's_change": "The methods agree on the sign. They span 2.4 percentage points, or 38% of their mean size.", "relaxed_work_of_separation_J_per_m2": {"with_guests": {"r2SCAN": 3.23, "PBEsol": 3.35, "RPBE": 2.63, "r2SCAN+rVV10": 3.71}, "clean": {"r2SCAN": 3.55, "PBEsol": 3.62, "RPBE": 2.88, "r2SCAN+rVV10": 4.03}}, "peak_traction_GPa": {"with_guests": {"r2SCAN": 25.8, "PBEsol": 25.6, "RPBE": 21.6, "r2SCAN+rVV10": 27.2}, "clean": {"r2SCAN": 28.0, "PBEsol": 27.0, "RPBE": 22.9, "r2SCAN+rVV10": 29.0}}, "cut": {"bonds_broken_in_the_cell": "16 Ni–Al of 2.48 Å, 8 Ni–Ni of 2.86 Å, 8 Al–Al of 2.86 Å", "outermost_atoms": "4 Ni + 4 Al on both faces", "gap_between_its_atomic_planes_ang": 2.02}, "perfect_crystal_r2SCAN": {"space_group": "Pm-3m (221)", "conventional_cell_to_which_the_indices_refer": {"a_ang": 2.86}, "atoms": [{"element": "Ni", "neighbours_ang": "8 Al at 2.477, 6 Ni at 2.860", "bader_charge_e": -1.86}, {"element": "Al", "neighbours_ang": "8 Ni at 2.477, 6 Al at 2.860", "bader_charge_e": 1.86}]}, "guest_in_the_crystal_r2SCAN": {"distance_from_the_cut's_middle_ang": 1.03, "neighbours_ang": "4 Ni at 2.533, 4 Ni at 2.562, 2 Al at 2.866, 4 Al at 2.906", "bader_charge_e": 1.46, "expansion_along_the_normal_ang": 0.09, "starts_on_the_coarser_mesh": [{"start": "one of the search's", "ended": "as the one given"}], "structure": {"cell_ang": [[5.721, -4.045, 0.0], [5.721, 4.045, 0.0], [0.0, -2.023, 14.249]], "atoms_ang": ["Ni 0.007 2.023 1.038", "Al -1.430 0.022 1.044", "Ni 0.005 4.044 3.076", "Al -1.430 2.020 3.065", "Ni -0.002 6.065 5.090", "Al -1.430 4.042 5.096", "Ni -0.004 8.092 7.115", "Al -1.430 6.071 7.118", "Ni 0.003 10.119 9.145", "Al -1.430 8.093 9.148", "Ni 0.031 12.137 11.127", "Al -1.430 10.091 11.169", "Ni 0.032 14.205 13.231", "Ni 2.829 2.022 1.087", "Al 1.431 -0.001 1.029", "Ni 2.857 4.039 3.069", "Al 1.415 2.020 3.083", "Ni 2.864 6.066 5.098", "Al 1.431 4.043 5.099", "Ni 2.862 8.094 7.124", "Al 1.431 6.070 7.114", "Ni 2.855 10.114 9.138", "Al 1.415 8.094 9.130", "Ni 2.854 12.136 11.176", "Al 1.431 10.114 11.184", "Ni 2.829 14.112 13.232", "Al 1.436 12.136 13.231", "Ni 5.752 2.022 1.087", "Al 4.291 -0.024 1.048", "Ni 5.724 4.039 3.069", "Al 4.291 2.019 3.068", "Ni 5.717 6.066 5.098", "Al 4.291 4.045 5.091", "Ni 5.719 8.094 7.124", "Al 4.291 6.068 7.122", "Ni 5.726 10.114 9.138", "Al 4.291 8.094 9.146", "Ni 5.727 12.136 11.176", "Al 4.291 10.137 11.165", "Ni 5.752 14.112 13.232", "Al 4.291 12.136 13.231", "Ni 8.575 2.023 1.038", "Al 7.151 -0.001 1.029", "Ni 8.576 4.044 3.076", "Al 7.167 2.020 3.083", "Ni 8.583 6.065 5.090", "Al 7.150 4.043 5.099", "Ni 8.585 8.092 7.115", "Al 7.150 6.070 7.114", "Ni 8.578 10.119 9.145", "Al 7.167 8.094 9.130", "Ni 8.550 12.137 11.127", "Al 7.151 10.114 11.184", "Ni 8.550 14.205 13.231", "Al 7.145 12.136 13.231", "Sc -1.430 12.136 13.231"]}}, "guest_on_a_face_r2SCAN": {"face": "upper", "height_over_the_host's_outermost_atom_ang": 0.35, "neighbours_ang": "4 Ni at 2.589, 2 Ni at 2.796, 2 Al at 2.920, 2 Al at 3.155", "bader_charge_e": 1.51, "work_function_eV": {"upper_face": 4.22, "lower_face": 4.86}, "starts_on_the_coarser_mesh": [{"start": "one of the search's", "ended": "as the one given"}], "structure": {"cell_ang": [[5.721, -4.045, 0.0], [5.721, 4.045, 0.0], [0.0, 0.0, 24.6]], "atoms_ang": ["Ni -0.001 2.021 6.357", "Al -1.430 0.000 6.176", "Ni 0.001 4.045 8.300", "Al -1.430 2.023 8.261", "Ni 0.000 6.069 10.273", "Al -1.430 4.045 10.303", "Ni 0.000 8.091 12.318", "Al -1.430 6.068 12.318", "Ni -0.010 10.113 14.361", "Al -1.430 8.091 14.338", "Ni -0.018 12.136 16.409", "Al -1.430 10.110 16.403", "Ni 0.061 14.178 18.267", "Ni 2.861 2.025 6.357", "Al 1.432 0.000 6.178", "Ni 2.861 4.045 8.298", "Al 1.430 2.023 8.260", "Ni 2.860 6.067 10.273", "Al 1.430 4.045 10.303", "Ni 2.860 8.091 12.318", "Al 1.430 6.068 12.318", "Ni 2.870 10.114 14.361", "Al 1.441 8.091 14.332", "Ni 2.836 12.136 16.313", "Al 1.430 10.113 16.335", "Ni 2.799 14.139 18.267", "Al 1.468 12.136 18.469", "Ni 5.720 2.025 6.357", "Al 4.290 0.000 6.177", "Ni 5.720 4.045 8.298", "Al 4.290 2.022 8.261", "Ni 5.721 6.067 10.273", "Al 4.290 4.045 10.303", "Ni 5.721 8.091 12.318", "Al 4.290 6.068 12.318", "Ni 5.710 10.114 14.361", "Al 4.290 8.091 14.360", "Ni 5.745 12.136 16.313", "Al 4.290 10.117 16.403", "Ni 5.782 14.139 18.267", "Al 4.290 12.136 18.443", "Ni 8.582 2.021 6.357", "Al 7.149 0.000 6.178", "Ni 8.580 4.045 8.300", "Al 7.151 2.023 8.260", "Ni 8.581 6.069 10.273", "Al 7.151 4.045 10.303", "Ni 8.581 8.091 12.318", "Al 7.151 6.068 12.318", "Ni 8.591 10.113 14.361", "Al 7.140 8.091 14.332", "Ni 8.599 12.136 16.409", "Al 7.151 10.113 16.335", "Ni 8.519 14.178 18.267", "Al 7.113 12.136 18.469", "Sc -1.430 12.136 18.822"]}}, "clean_slab_r2SCAN": {"work_function_eV": 4.87, "largest_move_from_the_crystal's_sites_ang": 0.11}, "rigid_opening_with_guests_r2SCAN": {"columns": ["opening_ang", "energy_J_per_m2", "traction_GPa"], "rows": ["0 | 0.0 | -0.03", "0.25 | 0.298 | 20.4", "0.45 | 0.772 | 25.7", "0.53 | 0.982 | 25.8", "0.65 | 1.297 | 25.5", "0.9 | 1.904 | 22.4", "1.4 | 2.779 | 13.1", "2.2 | 3.327 | 3.61", "apart | 3.573 | –"]}, "rigid_opening_clean_r2SCAN": {"columns": ["opening_ang", "energy_J_per_m2", "traction_GPa"], "rows": ["0 | 0.0 | 0.17", "0.25 | 0.322 | 21.9", "0.45 | 0.831 | 27.7", "0.52 | 1.025 | 28.0", "0.65 | 1.386 | 27.3", "0.9 | 2.027 | 23.4", "1.4 | 2.935 | 13.7", "2.2 | 3.5 | 3.41", "apart | 3.744 | –"]}, "run_times": ["r²SCAN relaxation of the crystal, in VASP (2 atoms): 230 s on 16 vCPUs (AMD EPYC).", "a search of cuts and their faces on the learned potential PET-MAD (14 atoms): 77 s on 16 vCPUs (AMD EPYC).", "r²SCAN relaxation of a slab, in VASP (14 atoms): 1,736 s on 16 vCPUs (AMD EPYC).", "r²SCAN trial of moments, in VASP (14 atoms): 523 s on 16 vCPUs (AMD EPYC).", "r²SCAN relaxation of a slab, from a shake, in VASP (14 atoms): 1,610 s on 16 vCPUs (AMD EPYC).", "a search of faces in a wider cell on the learned potential PET-MAD (56 atoms): 253 s on 16 vCPUs (Intel Xeon).", "r²SCAN relaxation of a slab, in VASP, 3 runs (56 atoms): 1,291 to 4,758 s each on 32 vCPUs (AMD EPYC).", "r²SCAN trial of moments, in VASP, 3 runs (56 atoms): 4,344 to 5,514 s each on 32 vCPUs (AMD EPYC, Intel Xeon).", "r²SCAN relaxation of a slab, from a shake, in VASP (56 atoms): 6,139 s on 32 vCPUs (AMD EPYC).", "a search of a guest's sites on the learned potential PET-MAD (56 atoms): 131 s on 16 vCPUs (AMD EPYC).", "r²SCAN single point of the closed cell, in VASP, 3 runs (56 atoms): 1,421 to 3,519 s each on 32 vCPUs (AMD EPYC).", "r²SCAN single point of a slab, in VASP, 4 runs (56 atoms): 3,327 to 12,894 s each on 32 vCPUs (AMD EPYC).", "r²SCAN single point of a partly opened cut, in VASP, 14 runs (56 atoms): 2,170 to 10,158 s each on 32 vCPUs (AMD EPYC, Intel Xeon).", "PBEsol relaxation of the crystal, in VASP (2 atoms): 21 s on 16 vCPUs (AMD EPYC).", "PBEsol single point of the closed cell, in VASP, 2 runs (56 atoms): 2,512 to 3,093 s each on 32 vCPUs (Intel Xeon).", "PBEsol single point of a slab, in VASP, 4 runs (56 atoms): 1,531 to 3,678 s each on 32 vCPUs (AMD EPYC).", "PBEsol single point of a partly opened cut, in VASP, 2 runs (56 atoms): 1,854 to 1,914 s each on 32 vCPUs (AMD EPYC).", "RPBE relaxation of the crystal, in VASP (2 atoms): 35 s on 16 vCPUs (AMD EPYC).", "RPBE single point of the closed cell, in VASP, 2 runs (56 atoms): 1,835 to 3,072 s each on 32 vCPUs (AMD EPYC).", "RPBE single point of a slab, in VASP, 4 runs (56 atoms): 2,106 to 3,990 s each on 32 vCPUs (AMD EPYC, Intel Xeon).", "RPBE single point of a partly opened cut, in VASP, 2 runs (56 atoms): 2,249 to 2,351 s each on 32 vCPUs (AMD EPYC).", "r²SCAN+rVV10 single point of the closed cell, in VASP, 2 runs (56 atoms): 1,613 to 3,776 s each on 32 vCPUs (AMD EPYC, Intel Xeon).", "r²SCAN+rVV10 single point of a slab, in VASP, 4 runs (56 atoms): 2,456 to 5,323 s each on 32 vCPUs (AMD EPYC, Intel Xeon).", "r²SCAN+rVV10 single point of a partly opened cut, in VASP, 2 runs (56 atoms): 2,231 to 2,515 s each on 32 vCPUs (AMD EPYC).", "r²SCAN relaxation of the crystal with its guest, in VASP (56 atoms): 2,828 s on 32 vCPUs (AMD EPYC)."]}